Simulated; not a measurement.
{"formula": "La3Zn3Al2", "space_group": "Cmcm", "property": "magnetic ground state among collinear orders", "method": {"name": "r²SCAN", "program": "dft", "known_error": "On metals with no moment on V to Ni or in an f shell in our tests, it told rightly whether a magnet has a net moment or is an antiferromagnet in 4 of 7, gave moments to 7 of 18 that have no magnetic order, and made weak magnets' moments several times too large. Its competing phases and elements may have used any of our builds. Put on one zero, their energies agreed within 0.13 meV per atom in nine of ten, but about one magnetic run in fifty ended in another state."}, "structure": {"cell": {"a": 4.646, "b": 10.942, "c": 15.176}, "sites": [["La", "4c", 0, 0.1043, 0.25], ["La", "8f", 0, 0.4005, 0.1067], ["Zn", "4c", 0, 0.8083, 0.25], ["Zn", "8f", 0, 0.1149, 0.034], ["Al", "8f", 0, 0.3005, 0.597]], "relaxed_in": "r²SCAN", "starting_structure": "a guess, made by putting other elements into a known structure and scaling its cell"}, "values": {"magnetic_order": "none", "kind_of_order_is_decided_in_this_method": true, "net_moment_μB_per_formula_unit": 0.0}, "ground_state": {"method": "r²SCAN", "program": "dft", "energy_above_hull_meV_per_atom": 19}, "notes_on_the_results": {"notes": ["No lower state came from starting with parallel or opposed spins."]}}